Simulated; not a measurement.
{"formula": "CmBr2", "space_group": "P6_3/mmc", "property": "Bader charges", "method": {"name": "r²SCAN+rVV10, with Bader's analysis of the density", "program": "our DFT code", "known_error": "In our tests on over 100 crystals, our DFT code's and VASP's mean charges of an element differed by 0.01 e in the median, and by about 0.3 e at most, in perchlorates, where our DFT code's match a calculation with all the electrons."}, "notes": ["A Bader charge is not an oxidation state: in a salt it's usually smaller, and in an alloy it also counts how the atoms share the space.", "Our own script averages the atoms' charges, and gives any maximum of the density on a bond between two like atoms of a non-metal or metalloid to those atoms.", "The values leave out spin–orbit coupling.", "The remaining notes are on the crystal's structure and ground state.", "Nearly all the compounds of Cm from which the hull is built are copies of like elements' compounds, so a missing competing phase is likelier than usual.", "r²SCAN+rVV10 can choose the wrong magnetic order, or give one to a crystal that really has none."], "caution": "The crystal's structure or ground state is in some doubt; see the notes after the results.", "structure": {"cell": {"a": 3.877, "c": 13.989}, "sites": [["Cm", "2b", 0, 0, 0.25], ["Br", "4f", "1/3", "2/3", 0.1119]], "relaxed_in": "r²SCAN+rVV10", "starting_structure": "a guess, made by putting other elements into another crystal's structure, with its cell estimated from like compounds, by learned potentials and a fit to DFT's volumes"}, "values": {"mean_charges_e": {"Cm": 1.36, "Br": -0.68}, "mean_basin_volumes_Å3": {"Cm": 23.7, "Br": 33.7}}, "ground_state": {"method": "r²SCAN+rVV10", "program": "our DFT code", "energy_above_hull_meV_per_atom": 0, "magnetic_order": "antiferromagnetic", "kind_of_order_is_decided_in_this_method": false}, "notes_on_the_results": {"notes": ["The remaining notes are on the crystal's structure and ground state.", "The magnetic order is undecided, since the lowest states are too close to rank with confidence.", "The gap depends on the order: in r²SCAN+rVV10 and on the same k-points, another state, with a net moment of 8.0 μB per formula unit, has a gap that is 0.24 eV narrower.", "In r²SCAN+rVV10, a gap as narrow as this crystal's is often half the real one, or less."]}, "run_times": {"this_property": ["Our DFT code, r²SCAN+rVV10 single point with Bader charges (6 atoms, 300 k-points, spin-polarised): 66 s on 4 vCPUs (Intel Xeon)."]}}